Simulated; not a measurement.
{"material": "I4/mmm Bi₂O₂Te(103) on F-43m InP(110)", "family": "junctions of semiconductors and insulators", "design": {"substrate": "InP", "film": "Bi2O2Te", "fit": 1}, "method": "One abrupt interface between two stoichiometric slabs in vacuum, at 0 K, with the film strained to the substrate. Indices are on the axes of each space group's standard setting. Each crystal was relaxed beforehand in r²SCAN+rVV10 in VASP. The learned potential PET-MAD ranked its faces and endings, and with D3 chose the arrangement, and but for magnetic metals and some other magnets set the film's thinning and inner displacements and each slab's far face, which DFT holds as they are. r²SCAN+rVV10 in our DFT code (PAW, 480 eV, dipole correction) relaxed up to 6 Å on each side of the interface, and the same atoms of each slab alone, for up to three pairs of endings. The values are those of the pair with the highest work of separation less the cost of its two cuts, which is the potential's less what the bare slabs gain in DFT. Band edges are those of the unstrained bulk crystals in HSE06, plus any spin–orbit shift, lined up by the atoms' potentials in each slab's middle, and followed to the interface along any field there. The spin–orbit shifts of Bi₂O₂Te are HSE06's own, on that build. They're how far the whole zone's edges move, against the mean potential, when the coupling is turned on. The spin–orbit shifts of InP are from r²SCAN in VASP. A bare slab's levels follow its field only until a band edge reaches the Fermi level, but the dipole follows it all the way, as the joined cell's levels do.", "check_against_measurements": {"summary": "The valence offsets were compared with published measurements on 103 pairs, whatever face was measured, and the conduction offsets on 40, many of them derived from measured gaps. They were 0.91 and 0.93 eV off (root mean square). Half of the valence offsets were within 0.38 eV, but 19 missed by over 1 eV, and the worst by 3.9 eV. Sorted afterwards, those with a face that is said to be made neutral by a partly filled plane, or with a warning of a field, did no better than predicting no change, and those with a gap of over 6 eV were about 1.2 eV off. The work and the dipole are unchecked. About a fifth of the library was added after this comparison: most of its magnets, ordered alloys and semimetals, every crystal of over 24 atoms, and those with Pr, Nd or a noble gas.", "properties": {"valence offset": {"bar": "missed, with a mean error in a change of 0.92 eV, against a bar of 0.35 and 1.76 for predicting no change", "least_change_taken_as_resolved": "0.95 eV"}, "conduction offset": {"bar": "missed, with a mean error in a change of 0.70 eV, against a bar of 0.35 and 1.42 for predicting no change", "least_change_taken_as_resolved": "0.95 eV"}}}, "known_limit": "Our DFT code often warns that a k-mesh, which is shifted off Γ, lacks the crystal's symmetry. For 107 bulk crystals with that warning, the HSE06 gaps were within 0.1 eV of VASP's. Its effect on the slabs is untested.", "warnings": ["Nothing tests how far the two crystals would react in time, or whether this interface could be grown. Other faces, endings or oxygen contents can give very different values."], "caution": "Some of these results are doubtful; see the notes after them.", "substrate": {"formula": "InP", "space_group": "F-43m", "lattice_lengths_A": [5.886, 5.886, 5.886], "face": "(110)", "cells_in_the_ending": 1, "outer_planes_before_relaxing": "InP, InP at 2.1 Å", "on_the_relaxed_bare_face": "each element's outermost atom lies at a depth of 0.0 Å for P and 0.7 Å for In", "hse06_gap_eV": 1.38, "r2scan_rvv10_gap_without_spin_orbit_coupling_eV": 1.06, "spin_orbit_coupling_included": true, "bare_ionisation_energy_eV": 5.62, "bare_electron_affinity_eV": 4.24}, "film": {"formula": "Bi2O2Te", "space_group": "I4/mmm", "lattice_lengths_A": [3.98, 3.98, 12.696], "face": "(103)", "cells_in_the_ending": 1, "outer_planes_before_relaxing": "O, Bi₂Te at 0.7 Å, O at 1.4 Å, O at 2.9 Å", "on_the_relaxed_bare_face": "each element's outermost atom lies at a depth of 0.0 Å for O, 0.5 Å for Bi and 0.6 Å for Te", "note": "The lattice lengths are the unstrained crystal's, and the bare levels the strained film's.", "hse06_gap_eV": 0.1, "r2scan_rvv10_gap_without_spin_orbit_coupling_eV": 0.18, "spin_orbit_coupling_included": true, "bare_ionisation_energy_eV": 4.69, "bare_electron_affinity_eV": 4.59}, "fit": "2 cells of Bi₂O₂Te(103) on 3 of InP(110), with [010] along [1-10], in 73.5 Å² and 146 atoms; the film is strained by +4.6% and +1.3% in the plane and −2.7% along its normal", "values": {"valence_offset_eV": 0.4, "conduction_offset_eV": -0.89, "work_of_separation_J_per_m2": 0.68, "shortest_distance_across_A": 2.22, "interface_dipole_eV": -0.47, "alignment": "straddling (type I), with the lower conduction edge in Bi₂O₂Te and the higher valence edge in Bi₂O₂Te"}, "standard_errors": {}, "definitions": {"valence_offset_eV": "The film's valence edge less the substrate's.", "conduction_offset_eV": "The film's conduction edge less the substrate's.", "work_of_separation_J_per_m2": "The energy to part the interface into two relaxed slabs, with the film still strained.", "shortest_distance_across_A": "The shortest distance between an atom of the substrate and one of the film.", "interface_dipole_eV": "How far joining raises the film's levels against the substrate's, from where a common vacuum level puts them."}, "search": ["the learned potential PET-MAD, with D3's dispersion, relaxed 32 placings, and has a work of separation of 0.71 J/m² for this one", "InP ends, before relaxing and in one cell of its face, in InP, InP at 2.1 Å", "Bi₂O₂Te ends, before relaxing and in one cell of its face, in O, Bi₂Te at 0.7 Å, O at 1.4 Å, O at 2.9 Å"], "other_endings": [], "bonding": "shortest distance across 2.22 Å (O–In, the film's atom first); contacts within 1.17 times their covalent radii and 0.7 Å of both atoms' shortest: O–In 1.4 per nm² at 2.22 Å, Te–P 1.4 per nm² at 2.53 Å, Bi–P 2.7 per nm² at 2.71–2.85 Å, Te–In 1.4 per nm² at 2.90 Å, Bi–In 1.4 per nm² at 2.95 Å", "structure": {"cell_A": [[4.162, 0.0, 0.0], [0.0, 17.658, 0.0], [0.0, 0.0, 57.6]], "symbols": "In P In P In P In P In P In P In P In P In P In P In P In P In P In P In P In P In P In P In P In P In P In P In P In P In P In P In P In P In P In P In P In P In P O Bi Te Bi O O Bi Te Bi O O Bi Te Bi O O Bi Te Bi O O Bi Te Bi O O Bi Te Bi O O Bi Te Bi O O Bi Te Bi O O Bi Te Bi O O Bi Te Bi O O Bi Te Bi O O Bi Te Bi O O Bi Te Bi O O Bi Te Bi O O Bi Te Bi O O Bi Te Bi O", "substrate_atoms": 66, "positions_from_the_learned_potential_A": [[4.16, 17.24, 7.38], [2.08, 4.23, 6.72], [2.08, 2.93, 8.94], [0.0, 1.47, 9.04], [0.0, 17.64, 11.13], [2.08, 4.38, 11.07], [2.08, 2.94, 13.18], [0.0, 1.47, 13.18], [0.0, 0.0, 15.26], [2.08, 4.41, 15.26], [2.08, 2.94, 17.34], [0.0, 1.47, 17.34], [0.0, 0.0, 19.42], [2.08, 4.41, 19.42], [2.08, 2.94, 21.5], [0.0, 1.47, 21.5], [0.0, 17.63, 23.59], [2.08, 4.42, 23.52], [2.07, 3.03, 25.64], [4.15, 1.58, 25.56], [4.16, 0.37, 27.77], [2.06, 4.48, 27.7], [4.16, 5.47, 7.38], [2.08, 10.12, 6.72], [2.08, 8.82, 8.94], [0.0, 7.35, 9.04], [0.0, 5.87, 11.13], [2.08, 10.27, 11.07], [2.08, 8.83, 13.18], [0.0, 7.36, 13.18], [0.0, 5.89, 15.26], [2.08, 10.3, 15.26], [2.08, 8.83, 17.34], [0.0, 7.36, 17.34], [0.0, 5.89, 19.42], [2.08, 10.3, 19.42], [2.08, 8.83, 21.5], [0.0, 7.36, 21.5], [4.16, 5.82, 23.5], [2.08, 10.36, 23.56], [2.08, 8.68, 25.46], [4.16, 7.3, 25.53], [4.14, 5.92, 27.65], [2.11, 9.97, 27.62], [4.16, 11.35, 7.38], [2.08, 16.01, 6.72], [2.08, 14.7, 8.94], [0.0, 13.24, 9.04], [0.0, 11.75, 11.13], [2.08, 16.15, 11.07], [2.08, 14.72, 13.18], [0.0, 13.24, 13.18], [0.0, 11.77, 15.26], [2.08, 16.19, 15.26], [2.08, 14.72, 17.34], [0.0, 13.24, 17.34], [0.0, 11.77, 19.42], [2.08, 16.19, 19.42], [2.08, 14.72, 21.5], [0.0, 13.24, 21.5], [0.0, 11.84, 23.63], [2.08, 16.13, 23.67], [2.09, 14.71, 25.85], [0.01, 13.22, 25.84], [0.02, 11.32, 27.53], [2.08, 16.48, 27.72], [2.01, 13.53, 50.88], [1.97, 11.4, 50.37], [4.16, 8.64, 50.27], [3.82, 14.39, 50.14], [4.09, 12.2, 49.65], [2.04, 11.0, 48.2], [1.88, 8.69, 47.83], [2.28, 14.67, 47.54], [4.05, 11.73, 47.27], [0.0, 9.58, 46.8], [2.07, 8.19, 45.37], [4.16, 14.81, 44.85], [2.07, 11.89, 44.7], [4.16, 9.02, 44.53], [2.07, 15.61, 44.02], [4.15, 14.26, 42.55], [4.16, 12.05, 42.03], [2.07, 9.12, 41.87], [2.07, 15.08, 41.71], [2.07, 12.85, 41.2], [4.15, 11.49, 39.73], [4.16, 9.28, 39.21], [4.15, 15.19, 39.05], [2.07, 12.32, 38.89], [2.07, 10.09, 38.38], [4.15, 8.73, 36.91], [2.08, 15.35, 36.39], [4.15, 12.43, 36.23], [2.07, 9.56, 36.07], [2.07, 7.33, 35.55], [2.07, 14.88, 34.05], [2.09, 12.65, 33.53], [4.08, 9.67, 33.29], [4.16, 15.85, 33.36], [4.15, 13.49, 32.79], [2.08, 12.48, 31.3], [2.36, 9.81, 30.33], [0.06, 7.39, 30.13], [0.0, 13.2, 30.61], [4.1, 11.2, 29.71], [4.09, 4.7, 50.88], [4.05, 2.57, 50.37], [2.08, 17.47, 50.27], [1.74, 5.56, 50.14], [2.01, 3.38, 49.65], [4.12, 2.17, 48.2], [3.96, 17.52, 47.83], [0.2, 5.84, 47.54], [1.96, 2.9, 47.27], [2.09, 0.75, 46.8], [4.15, 17.02, 45.37], [2.08, 5.98, 44.85], [4.15, 3.06, 44.7], [2.07, 0.19, 44.53], [4.15, 6.79, 44.02], [2.07, 5.43, 42.55], [2.08, 3.22, 42.03], [4.15, 0.29, 41.87], [4.16, 6.25, 41.71], [4.15, 4.02, 41.2], [2.07, 2.67, 39.73], [2.08, 0.46, 39.21], [2.07, 6.36, 39.05], [4.16, 3.49, 38.89], [4.15, 1.26, 38.38], [2.07, 17.56, 36.91], [4.16, 6.52, 36.39], [2.07, 3.6, 36.23], [4.16, 0.73, 36.07], [4.15, 16.16, 35.55], [4.15, 6.08, 34.05], [0.01, 3.86, 33.57], [2.07, 0.72, 33.51], [2.09, 6.93, 33.32], [2.08, 4.68, 32.89], [0.01, 3.46, 31.28], [0.01, 1.08, 30.63], [2.1, 15.95, 30.17], [2.09, 4.07, 30.53], [2.09, 1.99, 30.27]], "relaxed_positions_A": [[4.16, 17.24, 7.38], [2.08, 4.23, 6.72], [2.08, 2.93, 8.94], [0.0, 1.47, 9.04], [0.0, 17.64, 11.13], [2.08, 4.38, 11.07], [2.08, 2.94, 13.18], [0.0, 1.47, 13.18], [0.0, 0.0, 15.26], [2.08, 4.41, 15.26], [2.08, 2.94, 17.34], [0.0, 1.47, 17.34], [0.0, 0.0, 19.42], [2.08, 4.41, 19.42], [2.08, 2.94, 21.5], [0.0, 1.47, 21.5], [0.0, 17.63, 23.59], [2.08, 4.41, 23.53], [2.08, 3.02, 25.64], [4.16, 1.57, 25.57], [4.16, 0.37, 27.8], [2.06, 4.46, 27.71], [4.16, 5.47, 7.38], [2.08, 10.12, 6.72], [2.08, 8.82, 8.94], [0.0, 7.35, 9.04], [0.0, 5.87, 11.13], [2.08, 10.27, 11.07], [2.08, 8.83, 13.18], [0.0, 7.36, 13.18], [0.0, 5.89, 15.26], [2.08, 10.3, 15.26], [2.08, 8.83, 17.34], [0.0, 7.36, 17.34], [0.0, 5.89, 19.42], [2.08, 10.3, 19.42], [2.08, 8.83, 21.5], [0.0, 7.36, 21.5], [4.16, 5.82, 23.51], [2.08, 10.35, 23.56], [2.08, 8.68, 25.46], [4.16, 7.29, 25.54], [4.14, 5.93, 27.68], [2.1, 9.97, 27.63], [4.16, 11.35, 7.38], [2.08, 16.01, 6.72], [2.08, 14.7, 8.94], [0.0, 13.24, 9.04], [0.0, 11.75, 11.13], [2.08, 16.15, 11.07], [2.08, 14.72, 13.18], [0.0, 13.24, 13.18], [0.0, 11.77, 15.26], [2.08, 16.19, 15.26], [2.08, 14.72, 17.34], [0.0, 13.24, 17.34], [0.0, 11.77, 19.42], [2.08, 16.19, 19.42], [2.08, 14.72, 21.5], [0.0, 13.24, 21.5], [0.0, 11.83, 23.64], [2.08, 16.13, 23.67], [2.09, 14.72, 25.85], [0.01, 13.22, 25.84], [0.02, 11.32, 27.54], [2.08, 16.47, 27.72], [2.01, 13.51, 50.92], [1.97, 11.38, 50.41], [4.16, 8.62, 50.32], [3.82, 14.37, 50.18], [4.1, 12.18, 49.69], [2.04, 10.98, 48.24], [1.88, 8.67, 47.87], [2.28, 14.65, 47.59], [4.05, 11.71, 47.31], [0.01, 9.56, 46.84], [2.07, 8.17, 45.42], [4.16, 14.79, 44.89], [2.07, 11.87, 44.74], [4.16, 9.0, 44.57], [2.07, 15.59, 44.06], [4.15, 14.24, 42.59], [4.16, 12.03, 42.07], [2.07, 9.1, 41.92], [2.08, 15.06, 41.75], [2.07, 12.83, 41.24], [4.15, 11.47, 39.77], [4.16, 9.26, 39.25], [4.15, 15.17, 39.1], [2.08, 12.3, 38.93], [2.07, 10.07, 38.42], [4.15, 8.71, 36.95], [2.08, 15.33, 36.43], [4.15, 12.41, 36.27], [2.08, 9.54, 36.11], [2.07, 7.31, 35.6], [2.08, 14.86, 34.08], [2.08, 12.66, 33.53], [4.11, 9.6, 33.37], [4.16, 15.87, 33.4], [4.16, 13.45, 32.79], [2.08, 12.5, 31.29], [2.32, 9.84, 30.33], [0.04, 7.41, 30.17], [0.0, 13.21, 30.62], [4.12, 11.19, 29.75], [4.09, 4.68, 50.92], [4.05, 2.55, 50.41], [2.08, 17.45, 50.32], [1.74, 5.54, 50.18], [2.01, 3.36, 49.69], [4.12, 2.15, 48.24], [3.96, 17.5, 47.87], [0.2, 5.82, 47.59], [1.97, 2.88, 47.31], [2.09, 0.73, 46.84], [4.15, 17.0, 45.42], [2.08, 5.96, 44.89], [4.15, 3.04, 44.74], [2.08, 0.17, 44.57], [4.15, 6.77, 44.06], [2.07, 5.41, 42.59], [2.08, 3.2, 42.07], [4.15, 0.27, 41.92], [4.16, 6.23, 41.75], [4.15, 4.0, 41.24], [2.07, 2.65, 39.77], [2.08, 0.44, 39.25], [2.07, 6.34, 39.1], [4.16, 3.47, 38.93], [4.15, 1.24, 38.42], [2.07, 17.54, 36.95], [4.16, 6.5, 36.43], [2.07, 3.58, 36.27], [4.16, 0.71, 36.11], [4.15, 16.14, 35.6], [4.15, 6.07, 34.09], [-0.0, 3.88, 33.59], [2.08, 0.66, 33.56], [2.09, 6.95, 33.36], [2.08, 4.67, 32.94], [-0.0, 3.56, 31.29], [-0.0, 1.15, 30.65], [2.09, 16.03, 30.21], [2.08, 4.17, 30.55], [2.08, 2.08, 30.32]], "largest_force_eV_per_A": 0.033}, "notes_on_the_results": {"warnings": ["Spin–orbit coupling may close or invert Bi₂O₂Te's gap, so its edges may be out by a few tenths of an eV.", "The comparison with measurements had no search of the whole zone, and took every spin–orbit shift from r²SCAN, so it doesn't test how the edges of Bi₂O₂Te are found here."]}, "run_times": ["structure search with the learned potential PET-MAD and D3 (146 atoms): 478 s on 16 vCPUs (AMD EPYC).", "r²SCAN+rVV10 potentials and edges of a bulk crystal in our DFT code, 2 runs (2 to 5 atoms): 5 to 13 s each on 16 vCPUs (Intel Xeon).", "HSE06 band edges of a bulk crystal in our DFT code, 2 runs (2 to 5 atoms): 6 to 19 s each on 16 vCPUs (AMD EPYC, Intel Xeon).", "r²SCAN+rVV10 relaxation of a slab in our DFT code, 3 runs (66 to 146 atoms): 63 to 669 s each on 16 vCPUs (AMD EPYC, Intel Xeon).", "r²SCAN+rVV10 single point of a slab in our DFT code, 3 runs (66 to 146 atoms): 40 to 230 s each on 16 vCPUs (AMD EPYC).", "HSE06 band edges of InP, at listed points and over the zone, in our DFT code (2 atoms): 7 s on 16 vCPUs (AMD EPYC).", "HSE06 band edges of Bi₂O₂Te, at listed points and over the zone, in our DFT code (5 atoms): 12 s on 16 vCPUs (AMD EPYC).", "HSE06 band edges of Bi₂O₂Te over the zone, without and with spin–orbit coupling, each started from r²SCAN, in our DFT code (5 atoms): 234 s on 16 vCPUs (Intel Xeon)."]}